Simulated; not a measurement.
{"formula": "Eu2RhH7", "space_group": "C2/c", "property": "Bader charges", "method": {"name": "r²SCAN, with Bader's analysis of the density", "program": "our DFT code", "known_error": "In our tests on over 100 crystals, our DFT code's and VASP's mean charges of an element differed by 0.01 e in the median, and by about 0.3 e at most, in perchlorates, where our DFT code's match a calculation with all the electrons."}, "notes": ["Sites are numbered by element in the order of the structure's list, and are given only where an element's atoms differ by 0.05 e or more.", "A Bader charge is not an oxidation state: in a salt it's usually smaller, and in an alloy it also counts how the atoms share the space.", "Our own script averages the atoms' charges, and gives any maximum of the density on a bond between two like atoms of a non-metal or metalloid to those atoms.", "Electrons between the atoms, as in an electride, count as an atom's unless the density has a maximum there.", "The remaining notes are on the crystal's structure and ground state.", "r²SCAN can make the volume of a compound of divalent Eu 5% too small.", "r²SCAN can choose the wrong magnetic order in a metal."], "caution": "The crystal's structure or ground state is in some doubt; see the notes after the results.", "values": {"mean_charges_e": {"Eu": 1.52, "Rh": 0.09, "H": -0.45}, "charges_of_unlike_sites_e": {"H1": -0.71, "H2": -0.38, "H3": -0.39, "H4": -0.43, "H5": -0.42, "H6": -0.41, "H7": -0.41}, "mean_basin_volumes_Å3": {"Eu": 19.7, "Rh": 16.6, "H": 8.0}}, "structure": {"cell": {"a": 13.265, "b": 9.396, "c": 7.865, "beta": 114.11}, "sites": [["Eu", "8f", 0.0958, 0.17, 0.0269], ["Eu", "8f", 0.1406, 0.4294, 0.473], ["Rh", "8f", 0.1698, 0.1469, 0.6958], ["H", "8f", 0.0536, 0.4014, 0.128], ["H", "8f", 0.077, 0.0414, 0.7195], ["H", "8f", 0.0968, 0.1517, 0.4655], ["H", "8f", 0.0995, 0.2895, 0.7227], ["H", "8f", 0.2344, 0.2511, 0.329], ["H", "8f", 0.2391, 0.0046, 0.681], ["H", "8f", 0.2469, 0.1428, 0.923]], "relaxed_in": "r²SCAN", "starting_structure": "a guess, made by putting other elements into another crystal's structure, and relaxing or resizing it with learned potentials"}, "ground_state": {"method": "r²SCAN", "program": "our DFT code", "energy_above_hull_meV_per_atom": 0, "magnetic_order": "ferromagnetic"}, "notes_on_the_results": {"notes": ["The remaining notes are on the crystal's structure and ground state.", "r²SCAN puts europium's filled 4f states too high, which often closes a gap, and then makes its magnetic order unreliable. In that functional the crystal's electrons nearly fill whole bands, so the real one may well be a semiconductor."]}, "run_times": {"this_property": ["Our DFT code, r²SCAN single point with Bader charges (40 atoms, 224 k-points, spin-polarised): 2.3 min on 16 vCPUs (AMD EPYC)."]}}